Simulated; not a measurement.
{"material": "Fd-3m SrPd₂(100) on P4/mbm RbAlF₄(001)", "family": "metals on semiconductors and insulators", "design": {"substrate": "RbAlF4", "film": "SrPd2", "fit": 1}, "method": "One abrupt interface between two stoichiometric slabs in vacuum, at 0 K, with the film strained to the substrate. Indices are on the axes of each space group's standard setting. Each crystal was relaxed beforehand in r²SCAN+rVV10 in VASP. The learned potential PET-MAD ranked its faces and endings, and with D3 chose the arrangement, and but for magnetic metals and some other magnets set the film's thinning and inner displacements and each slab's far face, which DFT holds as they are. r²SCAN+rVV10 in our DFT code (PAW, 480 eV, dipole correction) relaxed up to 6 Å on each side of the interface, and the same atoms of each slab alone, for up to three pairs of endings. The values are those of the pair with the highest work of separation less the cost of its two cuts, which is the potential's less what the bare slabs gain in DFT. Band edges are those of the unstrained bulk crystals in HSE06, plus any spin–orbit shift from r²SCAN in VASP, lined up by the atoms' potentials in each slab's middle, and followed to the interface along any field there.", "check_against_measurements": {"summary": "The barriers were compared with published measurements on 249 pairs, whatever face was measured and with a pair's two barriers related by its measured gap, and were 0.45 eV off for electrons and 0.53 for holes (root mean square), with the largest misses on wide gaps. Their differences between two substrates under one metal beat predicting none, though for electrons only narrowly without the gaps of over 5 eV, but those between two metals on one substrate didn't: they were 0.44 eV off against 0.38, though 70% of those measured at 0.2 eV or more had the right sign. The works were compared with those of 62 pairs, mostly from liquid drops on ceramics or glass and then raised by 28% (the median by which the solid metals' calculated surface energies exceed their liquids' measured surface tensions), and were 0.76 J/m² too high on average, most of all on nitrides, SiC and diamond, and their differences were worse than predicting none (1.04 against 0.54 J/m²). The dipole is unchecked. Where two metals' barriers were calculated to differ by 0.65 eV or more, the measured difference was typically a third of that, so a ranking of metals is the calculation's, and may not hold in real contacts. The 25 electron barriers that were calculated at 0.6 eV or less, with 1.5 eV or more for holes, were 0.5 eV too low on average. About a fifth of the library was added after this comparison: most of its magnets, ordered alloys and semimetals, every crystal of over 24 atoms, and those with Pr, Nd or a noble gas. Eleven electron barriers with those metals, seven of them Cr's, were then 0.77 eV off, or 0.43 without Cr on BN, which was 2.2 eV too low. Three more were stopped unfinished.", "properties": {"electron barrier": {"bar": "missed, with an error in a change of substrate of 0.63 eV, against a bar of 0.40 and 1.31 for predicting no change", "least_change_taken_as_resolved": "0.65 eV"}, "hole barrier": {"bar": "missed, with an error in a change of substrate of 0.80 eV, against a bar of 0.40 and 1.71 for predicting no change", "least_change_taken_as_resolved": "0.8 eV"}}, "failed": {"a barrier's change between two metals on one substrate": "an error of 0.44 eV, against a bar of 0.40 and 0.38 for predicting no change", "work of separation": "an error in a change of 1.04 J/m², against a bar of 0.45 and 0.54 for predicting no change"}}, "known_limit": "Against measurements of liquid metals on crystals with a gap, this method's works of separation did worse than predicting no change. They are those of ideal, clean faces, and can be many times the measured ones, above all on diamond, SiC and nitrides.", "warnings": ["Nothing tests how far the two crystals would react in time, or whether this interface could be grown. Other faces, endings or oxygen contents can give very different values."], "caution": "Some of these results are doubtful; see the notes after them.", "substrate": {"formula": "RbAlF4", "space_group": "P4/mbm", "lattice_lengths_A": [5.074, 5.074, 6.233], "face": "(001)", "cells_in_the_ending": 1, "outer_planes_before_relaxing": "Rb, F₂ at 1.4 Å (the cut goes through a plane of Rb₂, and leaves it partly filled, with Rb)", "on_the_relaxed_bare_face": "each element's outermost atom lies at a depth of 0.0 Å for Rb, 0.8 Å for F and 2.6 Å for Al", "hse06_gap_eV": 9.66, "r2scan_rvv10_gap_without_spin_orbit_coupling_eV": 8.23, "spin_orbit_coupling_included": true, "bare_ionisation_energy_eV": 7.4, "bare_electron_affinity_eV": -2.26}, "film": {"formula": "SrPd2", "space_group": "Fd-3m", "lattice_lengths_A": [7.834, 7.834, 7.834], "face": "(100)", "cells_in_the_ending": 1, "outer_planes_before_relaxing": "Sr, Pd₂ at 1.0 Å, Sr at 2.0 Å, Pd₂ at 2.9 Å", "on_the_relaxed_bare_face": "each element's outermost atom lies at a depth of 0.0 Å for Sr and 1.0 Å for Pd", "note": "The lattice lengths are the unstrained crystal's, and the bare levels the strained film's.", "bare_work_function_eV": 2.57}, "fit": "4 cells of SrPd₂(100) on 5 of RbAlF₄(001), with [011] along [120], in 128.8 Å² and 252 atoms; the film is strained by +2.4% and +2.4% in the plane and −2.9% along its normal", "values": {"electron_barrier_eV": 1.49, "hole_barrier_eV": 8.17, "work_of_separation_J_per_m2": 0.64, "shortest_distance_across_A": 2.47, "interface_dipole_eV": 3.35}, "standard_errors": {"electron_barrier_eV": 0.07, "hole_barrier_eV": 0.07, "interface_dipole_eV": 0.07}, "definitions": {"electron_barrier_eV": "The substrate's conduction edge less the Fermi level.", "hole_barrier_eV": "The Fermi level less the substrate's valence edge.", "work_of_separation_J_per_m2": "The energy to part the interface into two relaxed slabs, with the film still strained.", "shortest_distance_across_A": "The shortest distance between an atom of the substrate and one of the film.", "interface_dipole_eV": "How far joining raises the film's levels against the substrate's, from where a common vacuum level puts them.", "standard_errors": "Rough allowances for tied endings, a field in a slab, charge in r²SCAN's bands or a semimetal's gap on the k-mesh. They aren't statistical, and leave out the method's own error."}, "search": ["the learned potential PET-MAD, with D3's dispersion, relaxed 48 placings of 3 pairs of endings, and has a work of separation of 0.70 J/m² for this one", "RbAlF₄ ends, before relaxing and in one cell of its face, in Rb, F₂ at 1.4 Å (the cut goes through a plane of Rb₂, and leaves it partly filled, with Rb)", "SrPd₂ ends, before relaxing and in one cell of its face, in Sr, Pd₂ at 1.0 Å, Sr at 2.0 Å, Pd₂ at 2.9 Å"], "other_endings": ["in the same DFT with SrPd₂ ending in Pd₂, Sr at 1.0 Å, Pd₂ at 2.0 Å, Sr at 2.9 Å, which ranks 0.47 J/m² behind: electron barrier 5.40 eV, hole barrier 4.26 eV, dipole +0.72 eV and work of separation 0.17 J/m², with a bare work function of 3.86 eV for SrPd₂ and Pd–Rb nearest across (its joined cell's furthest atom, of Rb, moved 0.64 Å)"], "bonding": "shortest distance across 2.47 Å (Sr–F, the film's atom first); contacts within 1.17 times their covalent radii and 0.7 Å of both atoms' shortest: Sr–F 6.2 per nm² at 2.47–2.78 Å, Pd–Rb 6.2 per nm² at 3.11–3.62 Å, Sr–Rb 0.8 per nm² at 3.27 Å", "structure": {"cell_A": [[5.074, 10.149, 0.0], [-10.149, 5.074, 0.0], [0.0, 0.0, 43.2]], "symbols": "Rb F F Al Al F F F F F F Rb Rb F F Al Al F F F F F F Rb Rb F F Al Al F F F F F F Rb Rb F F Al Al F F F F F F Rb Rb F F Al Al F F F F F F Rb Rb F F Al Al F F F F F F Rb Rb F F Al Al F F F F F F Rb Rb F F Al Al F F F F F F Rb Rb F F Al Al F F F F F F Rb Rb F F Al Al F F F F F F Rb Rb F F Al Al F F F F F F Rb Rb F F Al Al F F F F F F Rb Rb F F Al Al F F F F F F Rb Rb F F Al Al F F F F F F Rb Rb F F Al Al F F F F F F Rb Pd Pd Sr Pd Pd Sr Pd Pd Sr Pd Pd Sr Pd Pd Sr Pd Pd Sr Pd Pd Sr Pd Pd Sr Pd Pd Sr Pd Pd Sr Pd Pd Sr Pd Pd Sr Pd Pd Sr Pd Pd Sr Pd Pd Sr Pd Pd Sr Pd Pd Sr Pd Pd Sr Pd Pd Sr Pd Pd Sr Pd Pd Sr Pd Pd Sr Pd Pd Sr Pd Pd Sr", "substrate_atoms": 180, "positions_from_the_learned_potential_A": [[-5.08, 7.61, 6.62], [-5.08, 5.07, 7.42], [-2.54, 7.61, 7.42], [-5.08, 5.07, 9.19], [-2.54, 7.61, 9.19], [-1.02, 6.59, 9.18], [-4.07, 8.63, 9.18], [-1.51, 9.12, 9.2], [-3.58, 6.1, 9.18], [-5.08, 5.08, 10.95], [-2.54, 7.61, 10.95], [-5.07, 7.61, 12.33], [-2.54, 5.07, 12.33], [-5.07, 5.07, 13.69], [-2.54, 7.61, 13.69], [-5.07, 5.07, 15.45], [-2.54, 7.61, 15.45], [-1.02, 6.59, 15.45], [-4.05, 8.63, 15.45], [-1.52, 9.13, 15.45], [-3.56, 6.1, 15.45], [-5.07, 5.07, 17.21], [-2.54, 7.61, 17.21], [-5.07, 7.61, 18.57], [-2.54, 5.07, 18.57], [-4.95, 4.93, 20.04], [-2.67, 7.65, 19.98], [-5.11, 5.08, 21.76], [-2.52, 7.64, 21.7], [-1.03, 6.6, 21.63], [-4.06, 8.62, 21.96], [-1.53, 9.13, 21.7], [-3.56, 6.13, 21.85], [-5.26, 5.44, 23.54], [-2.4, 7.63, 23.54], [-2.78, 4.94, 24.26], [-5.08, 12.68, 6.62], [-5.08, 10.14, 7.42], [-2.54, 12.69, 7.42], [-5.08, 10.15, 9.19], [-2.54, 12.69, 9.19], [-1.02, 11.67, 9.18], [-4.07, 13.7, 9.18], [-6.59, 4.04, 9.2], [-3.58, 11.18, 9.18], [-5.08, 10.15, 10.95], [-2.54, 12.68, 10.95], [-5.07, 12.69, 12.33], [-2.54, 10.15, 12.33], [-5.07, 10.15, 13.69], [-2.54, 12.69, 13.69], [-5.07, 10.15, 15.45], [-2.54, 12.69, 15.45], [-1.02, 11.66, 15.45], [-4.05, 13.71, 15.45], [-6.59, 4.05, 15.45], [-3.56, 11.17, 15.45], [-5.07, 10.15, 17.21], [-2.54, 12.69, 17.21], [-5.07, 12.69, 18.57], [-2.54, 10.15, 18.57], [-5.11, 10.18, 20.15], [-2.37, 12.55, 20.08], [-5.07, 10.2, 21.88], [-2.55, 12.69, 21.8], [-1.03, 11.59, 22.11], [-4.06, 13.69, 21.56], [-6.58, 4.06, 21.83], [-3.55, 11.15, 21.87], [-4.95, 10.1, 23.74], [-2.75, 12.82, 23.54], [-1.94, 10.65, 24.58], [-0.01, 2.53, 6.62], [5.06, 10.14, 7.42], [-7.62, 7.61, 7.42], [5.07, 10.15, 9.19], [-7.62, 7.61, 9.19], [-6.1, 6.59, 9.18], [1.01, 3.55, 9.18], [-6.59, 9.12, 9.2], [-8.65, 6.1, 9.18], [-0.0, 0.0, 10.95], [-7.62, 7.61, 10.95], [0.0, 2.54, 12.33], [-7.61, 5.07, 12.33], [0.0, 0.0, 13.69], [-7.61, 7.61, 13.69], [0.0, 0.0, 15.45], [-7.61, 7.61, 15.45], [-6.1, 6.59, 15.45], [1.02, 3.56, 15.45], [-6.59, 9.13, 15.45], [-8.63, 6.1, 15.45], [0.0, 0.0, 17.21], [-7.61, 7.61, 17.21], [0.0, 2.54, 18.57], [-7.61, 5.07, 18.57], [5.01, 10.15, 19.96], [-7.73, 7.82, 20.05], [-5.08, 15.2, 21.71], [-7.61, 7.6, 21.77], [-6.08, 6.61, 21.49], [1.06, 3.58, 22.08], [-6.54, 9.12, 21.95], [-8.61, 6.1, 21.7], [-10.08, 5.05, 23.44], [-7.31, 7.43, 23.54], [-7.82, 4.96, 24.81], [-0.01, 7.61, 6.62], [-0.01, 5.07, 7.42], [2.53, 7.61, 7.42], [-0.01, 5.07, 9.19], [2.53, 7.61, 9.19], [-6.1, 11.67, 9.18], [1.01, 8.63, 9.18], [3.56, 9.12, 9.2], [1.5, 6.1, 9.18], [-0.0, 5.08, 10.95], [2.53, 7.61, 10.95], [0.0, 7.61, 12.33], [2.54, 5.07, 12.33], [0.0, 5.07, 13.69], [2.54, 7.61, 13.69], [0.0, 5.07, 15.45], [2.54, 7.61, 15.45], [-6.1, 11.66, 15.45], [1.02, 8.63, 15.45], [3.56, 9.13, 15.45], [1.52, 6.1, 15.45], [0.0, 5.07, 17.21], [2.54, 7.61, 17.21], [0.0, 7.61, 18.57], [2.54, 5.07, 18.57], [0.02, 4.91, 20.02], [2.74, 7.47, 20.03], [-0.01, 5.05, 21.74], [2.51, 7.59, 21.75], [-6.15, 11.64, 22.1], [1.02, 8.6, 21.44], [3.52, 9.09, 21.84], [1.5, 6.05, 21.71], [-0.15, 5.33, 23.54], [2.11, 7.62, 23.52], [2.4, 4.94, 24.38], [-0.01, 12.68, 6.62], [-0.01, 10.14, 7.42], [-2.54, 2.54, 7.42], [-0.01, 10.15, 9.19], [-2.54, 2.54, 9.19], [-1.02, 1.52, 9.18], [-4.07, 3.55, 9.18], [-1.51, 4.04, 9.2], [1.5, 11.18, 9.18], [-0.0, 10.15, 10.95], [-2.54, 2.53, 10.95], [-0.0, 12.69, 12.33], [2.54, 10.15, 12.33], [0.0, 10.15, 13.69], [-2.54, 2.54, 13.69], [0.0, 10.15, 15.45], [-2.54, 2.54, 15.45], [-1.02, 1.52, 15.45], [-4.05, 3.56, 15.45], [-1.52, 4.05, 15.45], [1.52, 11.17, 15.45], [0.0, 10.15, 17.21], [-2.54, 2.54, 17.21], [-0.0, 12.69, 18.57], [2.54, 10.15, 18.57], [-0.05, 10.35, 20.03], [-2.71, 2.58, 20.13], [0.03, 10.11, 21.74], [-2.53, 2.5, 21.86], [-1.04, 1.49, 21.7], [-4.04, 3.63, 22.1], [-1.52, 4.05, 21.84], [1.5, 11.15, 21.96], [0.14, 9.64, 23.51], [-2.34, 2.48, 23.63], [2.76, 10.12, 24.6], [1.46, 9.92, 36.58], [0.21, 7.42, 36.58], [3.37, 7.4, 36.21], [0.82, 11.85, 34.81], [3.38, 10.56, 34.81], [0.83, 8.67, 33.95], [2.75, 6.16, 33.0], [3.99, 8.64, 33.01], [-0.43, 6.13, 32.06], [2.07, 8.03, 31.09], [-0.46, 9.29, 31.1], [4.67, 9.96, 30.21], [1.44, 10.04, 29.26], [0.1, 7.37, 29.18], [2.89, 7.67, 28.15], [0.86, 11.99, 27.38], [3.52, 10.68, 27.56], [-0.14, 7.42, 24.78], [-3.62, 12.46, 36.58], [-4.86, 9.96, 36.58], [-1.7, 9.94, 36.21], [-4.26, 14.39, 34.81], [-1.69, 13.1, 34.81], [-4.24, 11.21, 33.95], [-2.33, 8.7, 33.0], [-1.08, 11.18, 33.01], [-5.51, 8.67, 32.06], [-2.95, 10.53, 31.1], [-5.57, 11.85, 31.07], [-0.42, 12.5, 30.17], [-3.61, 12.41, 29.28], [-4.84, 9.95, 29.22], [-1.46, 9.83, 28.19], [-4.39, 14.24, 27.49], [-1.74, 12.9, 27.4], [-4.51, 11.35, 26.56], [-1.08, 4.84, 36.58], [-2.33, 2.35, 36.58], [0.83, 2.33, 36.21], [-1.72, 6.78, 34.81], [0.85, 5.49, 34.81], [-1.7, 3.6, 33.95], [0.21, 1.08, 33.0], [1.45, 3.57, 33.01], [2.1, 11.21, 32.06], [-0.38, 2.97, 31.05], [-2.99, 4.28, 31.1], [2.09, 4.86, 30.13], [-1.09, 4.88, 29.2], [-2.37, 2.38, 29.32], [-8.72, 7.12, 28.05], [-1.8, 6.7, 27.22], [0.82, 5.44, 27.31], [-1.47, 3.34, 26.71], [-6.16, 7.38, 36.58], [-7.4, 4.89, 36.58], [-4.24, 4.86, 36.21], [-6.8, 9.32, 34.81], [-4.23, 8.03, 34.81], [-6.78, 6.13, 33.95], [-4.86, 3.62, 33.0], [-3.62, 6.11, 33.01], [-2.97, 13.75, 32.06], [-5.48, 5.5, 31.07], [-8.01, 6.77, 31.07], [-2.98, 7.37, 30.13], [-6.02, 7.45, 29.2], [-7.39, 4.75, 29.24], [-4.55, 4.99, 28.02], [-6.74, 9.43, 27.35], [-4.11, 8.17, 27.24], [-4.93, 7.76, 24.46]], "relaxed_positions_A": [[-5.08, 7.61, 6.62], [-5.08, 5.07, 7.42], [-2.54, 7.61, 7.42], [-5.08, 5.07, 9.19], [-2.54, 7.61, 9.19], [-1.02, 6.59, 9.18], [-4.07, 8.63, 9.18], [-1.51, 9.12, 9.2], [-3.58, 6.1, 9.18], [-5.08, 5.08, 10.95], [-2.54, 7.61, 10.95], [-5.07, 7.61, 12.33], [-2.54, 5.07, 12.33], [-5.07, 5.07, 13.69], [-2.54, 7.61, 13.69], [-5.07, 5.07, 15.45], [-2.54, 7.61, 15.45], [-1.02, 6.59, 15.45], [-4.05, 8.63, 15.45], [-1.52, 9.13, 15.45], [-3.56, 6.1, 15.45], [-5.07, 5.07, 17.21], [-2.54, 7.61, 17.21], [-5.07, 7.61, 18.57], [-2.54, 5.07, 18.57], [-5.05, 4.86, 19.99], [-2.71, 7.64, 19.86], [-5.14, 5.08, 21.72], [-2.57, 7.61, 21.6], [-1.09, 6.57, 21.41], [-4.1, 8.59, 21.8], [-1.57, 9.1, 21.54], [-3.59, 6.09, 21.66], [-5.2, 5.46, 23.48], [-2.44, 7.55, 23.39], [-2.69, 4.98, 24.21], [-5.08, 12.68, 6.62], [-5.08, 10.14, 7.42], [-2.54, 12.69, 7.42], [-5.08, 10.15, 9.19], [-2.54, 12.69, 9.19], [-1.02, 11.67, 9.18], [-4.07, 13.7, 9.18], [-6.59, 4.04, 9.2], [-3.58, 11.18, 9.18], [-5.08, 10.15, 10.95], [-2.54, 12.68, 10.95], [-5.07, 12.69, 12.33], [-2.54, 10.15, 12.33], [-5.07, 10.15, 13.69], [-2.54, 12.69, 13.69], [-5.07, 10.15, 15.45], [-2.54, 12.69, 15.45], [-1.02, 11.66, 15.45], [-4.05, 13.71, 15.45], [-6.59, 4.05, 15.45], [-3.56, 11.17, 15.45], [-5.07, 10.15, 17.21], [-2.54, 12.69, 17.21], [-5.07, 12.69, 18.57], [-2.54, 10.15, 18.57], [-5.15, 10.16, 20.03], [-2.42, 12.65, 20.04], [-5.1, 10.17, 21.79], [-2.6, 12.65, 21.8], [-1.08, 11.58, 21.93], [-4.07, 13.7, 21.59], [-6.59, 4.01, 21.91], [-3.61, 11.14, 21.7], [-5.01, 10.06, 23.59], [-2.77, 12.65, 23.55], [-0.19, 12.32, 24.47], [-0.01, 2.53, 6.62], [5.06, 10.14, 7.42], [-7.62, 7.61, 7.42], [5.07, 10.15, 9.19], [-7.62, 7.61, 9.19], [-6.1, 6.59, 9.18], [1.01, 3.55, 9.18], [-6.59, 9.12, 9.2], [-8.65, 6.1, 9.18], [-0.0, 0.0, 10.95], [-7.62, 7.61, 10.95], [0.0, 2.54, 12.33], [-7.61, 5.07, 12.33], [0.0, 0.0, 13.69], [-7.61, 7.61, 13.69], [0.0, 0.0, 15.45], [-7.61, 7.61, 15.45], [-6.1, 6.59, 15.45], [1.02, 3.56, 15.45], [-6.59, 9.13, 15.45], [-8.63, 6.1, 15.45], [0.0, 0.0, 17.21], [-7.61, 7.61, 17.21], [0.0, 2.54, 18.57], [-7.61, 5.07, 18.57], [5.01, 10.12, 19.92], [-7.76, 7.8, 19.98], [-5.09, 15.2, 21.68], [-7.63, 7.61, 21.73], [-6.13, 6.57, 21.4], [1.04, 3.61, 22.03], [-6.59, 9.12, 21.81], [-8.65, 6.12, 21.63], [-10.09, 5.09, 23.4], [-7.3, 7.44, 23.46], [-7.85, 5.01, 24.79], [-0.01, 7.61, 6.62], [-0.01, 5.07, 7.42], [2.53, 7.61, 7.42], [-0.01, 5.07, 9.19], [2.53, 7.61, 9.19], [-6.1, 11.67, 9.18], [1.01, 8.63, 9.18], [3.56, 9.12, 9.2], [1.5, 6.1, 9.18], [-0.0, 5.08, 10.95], [2.53, 7.61, 10.95], [0.0, 7.61, 12.33], [2.54, 5.07, 12.33], [0.0, 5.07, 13.69], [2.54, 7.61, 13.69], [0.0, 5.07, 15.45], [2.54, 7.61, 15.45], [-6.1, 11.66, 15.45], [1.02, 8.63, 15.45], [3.56, 9.13, 15.45], [1.52, 6.1, 15.45], [0.0, 5.07, 17.21], [2.54, 7.61, 17.21], [0.0, 7.61, 18.57], [2.54, 5.07, 18.57], [-0.01, 4.85, 19.95], [2.7, 7.55, 19.94], [-0.03, 5.07, 21.69], [2.48, 7.6, 21.7], [-6.18, 11.63, 21.95], [0.99, 8.62, 21.39], [3.51, 9.09, 21.78], [1.48, 6.07, 21.54], [-0.15, 5.49, 23.42], [2.08, 7.62, 23.43], [2.36, 4.98, 24.35], [-0.01, 12.68, 6.62], [-0.01, 10.14, 7.42], [-2.54, 2.54, 7.42], [-0.01, 10.15, 9.19], [-2.54, 2.54, 9.19], [-1.02, 1.52, 9.18], [-4.07, 3.55, 9.18], [-1.51, 4.04, 9.2], [1.5, 11.18, 9.18], [-0.0, 10.15, 10.95], [-2.54, 2.53, 10.95], [0.0, 12.69, 12.33], [2.54, 10.15, 12.33], [0.0, 10.15, 13.69], [-2.54, 2.54, 13.69], [0.0, 10.15, 15.45], [-2.54, 2.54, 15.45], [-1.02, 1.52, 15.45], [-4.05, 3.56, 15.45], [-1.52, 4.05, 15.45], [1.52, 11.17, 15.45], [0.0, 10.15, 17.21], [-2.54, 2.54, 17.21], [0.0, 12.69, 18.57], [2.54, 10.15, 18.57], [-0.04, 10.32, 19.95], [-2.71, 2.59, 20.07], [-0.05, 10.09, 21.7], [-2.56, 2.49, 21.82], [-1.08, 1.48, 21.63], [-4.06, 3.61, 22.04], [-1.52, 4.03, 21.82], [1.43, 11.16, 21.88], [-0.01, 9.72, 23.44], [-2.45, 2.43, 23.58], [2.83, 10.01, 24.62], [1.52, 9.91, 36.63], [0.27, 7.41, 36.63], [3.43, 7.39, 36.26], [0.88, 11.84, 34.85], [3.45, 10.55, 34.85], [0.89, 8.66, 33.99], [2.81, 6.15, 33.05], [4.05, 8.63, 33.05], [-0.37, 6.12, 32.1], [2.14, 8.0, 31.11], [-0.39, 9.27, 31.12], [4.72, 9.93, 30.25], [1.52, 9.96, 29.26], [0.2, 7.38, 29.16], [3.16, 7.52, 28.17], [0.95, 11.95, 27.47], [3.58, 10.63, 27.57], [-0.28, 7.61, 24.9], [-3.56, 12.45, 36.63], [-4.8, 9.95, 36.63], [-1.64, 9.93, 36.26], [-4.2, 14.38, 34.85], [-1.63, 13.09, 34.85], [-4.18, 11.2, 33.99], [-2.27, 8.69, 33.05], [-1.02, 11.17, 33.05], [-5.45, 8.66, 32.1], [-2.9, 10.53, 31.11], [-5.49, 11.82, 31.09], [-0.38, 12.47, 30.25], [-3.56, 12.4, 29.26], [-4.77, 9.99, 29.16], [-1.42, 9.85, 28.2], [-4.29, 14.23, 27.46], [-1.65, 12.96, 27.44], [-4.1, 11.39, 26.21], [-1.02, 4.83, 36.63], [-2.27, 2.34, 36.63], [0.89, 2.32, 36.26], [-1.66, 6.77, 34.85], [0.91, 5.48, 34.85], [-1.64, 3.59, 33.99], [0.27, 1.07, 33.05], [1.51, 3.56, 33.05], [2.16, 11.2, 32.1], [-0.31, 2.96, 31.1], [-2.94, 4.27, 31.12], [2.16, 4.85, 30.18], [-1.02, 4.86, 29.25], [-2.28, 2.34, 29.37], [-8.73, 7.15, 28.14], [-1.76, 6.64, 27.28], [0.86, 5.43, 27.32], [-1.47, 3.35, 26.77], [-6.1, 7.37, 36.63], [-7.34, 4.88, 36.63], [-4.18, 4.85, 36.26], [-6.74, 9.31, 34.85], [-4.17, 8.02, 34.85], [-6.72, 6.12, 33.99], [-4.8, 3.61, 33.05], [-3.56, 6.1, 33.05], [-2.91, 13.74, 32.1], [-5.44, 5.51, 31.12], [-7.96, 6.77, 31.11], [-2.91, 7.39, 30.2], [-5.98, 7.46, 29.2], [-7.36, 4.76, 29.27], [-4.49, 4.98, 28.15], [-6.63, 9.41, 27.3], [-4.06, 8.15, 27.28], [-4.91, 7.81, 24.58]], "largest_force_eV_per_A": 0.069}, "notes_on_the_results": {"warnings": ["The slab of RbAlF₄ carries a field, by which its levels are put 0.47 eV lower at the interface than in its middle. The values are less sure for that.", "RbAlF₄'s bare levels, and so the dipole, are those of its partly filled plane, and may be far from a real surface's. So may the line-up, where the crystals hardly bond.", "The joined cell has rearranged, moving an atom of Rb in RbAlF₄ by 3.2 Å and an atom of Sr in SrPd₂ by 3.1 Å, and another search could end elsewhere.", "The crystals have begun to react or mix, and the values include that. These atoms have lost at least half of their shortest bonds to their own crystal, and are bonded to the other: 2 Sr of SrPd₂ (from Pd to F)."]}, "run_times": ["structure search with the learned potential PET-MAD and D3 (252 atoms): 1,117 s on 16 vCPUs (AMD EPYC).", "r²SCAN+rVV10 potentials and edges of a bulk crystal in our DFT code (12 atoms): 7 s on 16 vCPUs (AMD EPYC).", "HSE06 band edges of a bulk crystal in our DFT code (12 atoms): 9 s on 16 vCPUs (AMD EPYC).", "r²SCAN+rVV10 relaxation of a slab in our DFT code, 2 runs (252 atoms): 6,528 to 8,786 s each on 16 vCPUs (AMD EPYC, Intel Xeon).", "r²SCAN+rVV10 single point of a slab in our DFT code (252 atoms): 2,697 s on 60 vCPUs (AMD EPYC).", "r²SCAN+rVV10 relaxation of a slab in our DFT code, 4 runs (72 to 252 atoms): 88 to 1,147 s each on 16 vCPUs (AMD EPYC).", "r²SCAN+rVV10 single point of a slab in our DFT code, 3 runs (72 to 180 atoms): 113 to 288 s each on 16 vCPUs (AMD EPYC, Intel Xeon).", "r²SCAN+rVV10 single point of a slab in our DFT code (252 atoms): 1,251 s on 60 vCPUs (Intel Xeon)."]}